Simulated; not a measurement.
{"reaction": "WO2Cl2 + NH3 → W(NH2O)(OH)Cl2", "what": "[3+2] addition in the gas: the H–NH2 bond of NH3 splits between two oxo ligands, which reduces the W.", "about": "One reaction of two uncharged molecules in the gas. The first is a precursor for atomic layer or chemical vapour deposition, a fragment of one or the product of its earlier exchanges, and the other a co-reactant, etchant, by-product or radical that it may meet. Such reactions run where doses overlap, and are only analogues of those on a surface. The reaction was listed by rule, so the same pair may react faster in another way, and its molecules may never have been made. Each is taken as a monomer, though some, such as BH3 and many of Al's, dimerise. Formulas show which atoms are joined, and no multiple bonds.", "method": {"program": "PySCF 2.15.1, in Gaussian basis sets with density fitting. Elements beyond Kr have scalar-relativistic core potentials, and lighter ones no relativity.", "search": "The learned potential OrbMol-v2 searched each molecule's shapes, conformers and spins. It sought the path from random guesses with the bonds half made, and by drawing the free molecules together, and followed each saddle down on both sides. Isomers of one complex are taken to interconvert freely.", "structures": "The lowest few forms of each molecule and the lowest path's saddles were relaxed in ωB97X-D3(BJ), in def2-TZVP with def2-SVP on C and H. So were that path's intermediates, and the reactants' complex and the deepest one where the potential binds them by over 34 kJ/mol, in one whole spin. That functional also gave the harmonic vibrations (by finite differences), the dipoles, the Mayer bond orders and the Hirshfeld charges, whose free atoms are spherical, spin-restricted Hartree–Fock ones.", "energies": "Single points on those structures in def2-TZVPD, with no counterpoise correction. ωB97M-V is the main method, and each molecule has the spin that is lowest in it. Open shells are unrestricted, and so is a singlet saddle, pair's complex or molecule with a partly filled d shell, where ωB97X-D3(BJ) finds that lower. Those states were tested for stability only in that functional, from which the others start. The d⁰ molecules of Cr, Ru and Os were tested too, unless a doubt says otherwise, but are taken as open shells only where all four functionals prefer that by 8 kJ/mol or more, since exact exchange favours it. Other singlet molecules are restricted and untested. r²SCAN has no exact exchange, and usually puts barriers too low. Spin–orbit coupling is left out, but for the levels of free O, OH and halogen atoms, which are from separate first-order PBE0 runs in our DFT code.", "CCSD(T)": "On restricted Hartree–Fock orbitals with a frozen core, in def2-TZVPP, plus MP2's change on going to def2-QZVPP. It isn't extrapolated to a complete basis. Transition metals' outer s and p shells, and the d shells of Ga to Br and In to I, are correlated in these valence bases with no counterpoise correction, which overbinds their saddles and complexes (by up to 26 kJ/mol, or 39%, in a few tests in MP2).", "thermal_terms": "Ideal gases at 1 bar, of rigid rotors with unscaled harmonic vibrations, each in one conformer. The entropy of modes under about 100 cm⁻¹ is damped by Grimme's formula. All the methods share these terms."}, "known_errors": ["Against measurements on small molecules, ωB97M-V missed three of our five marks. Its reaction enthalpies are off by 7 kJ/mol on average (8%) in 27 cases with no transition metal, which passed, and by 20 (24%) in 14 with one, which missed. Its 16 rates of abstraction are off threefold on average, which passed. Its 12 other rates are off twentyfold, and their changes between like cases by 106%, which missed. The worst are its only two of transition metals: Ti(NMe2)4 with NH3 is ten million times too slow, for no known reason, and Fe(CO)4 with H2, which changes spin, 20,000 times too fast. Its 20 activation energies are off by 7 kJ/mol (42%), which missed. In that order CCSD(T), which lacks that Ti case, is off by 6%, 16%, elevenfold, eightfold and 21%. Four more cases have no calculated rate. Nearly all the rates are of silanes and germanes, and none is of Mo, W, Ru, Rh or Ir, nor of an exchange between centres, a silylation, an addition to an oxo or a transfer of O.", "In 47 random cases with a rate, most of them small, a separate search from other random starts gave one over ten times higher in 1 (2%), by 300,000 times, and over ten times lower in 2.", "DFT refines only the potential's lowest saddle for a stage, unless that fails. "], "molecules": {"WO2Cl2": {"spin": "singlet", "charges_e": ["W +0.78"], "dipole_D": 1.84, "symmetry_number": 2}, "NH3": {"spin": "singlet", "reacting_bonds": ["H–N 1.01 Å, order 1.00"], "dipole_D": 1.7, "symmetry_number": 3}, "W(NH2O)(OH)Cl2": {"spin": "triplet", "other_spins_over_it_kJ_mol": {"singlet, as one determinant that mixes spins (⟨S²⟩ is 1.00 in ωB97M-V), so the pure spin's gap can be twice this": {"ωB97M-V": 31.7, "PW6B95-D3(BJ)": 29.1, "PBE0-D3(BJ)": 31.3, "r²SCAN-D4": 33.8}}, "reacting_bonds": ["H–O 0.97 Å, order 0.93", "N–O 1.42 Å, order 0.95"], "charges_e": ["W +0.53", "N -0.08"], "dipole_D": 5.26, "symmetry_number": 1}}, "the_parted_bond_in_the_product": "H–N 3.90 Å, order 0.00", "reaction_enthalpy_at_298_K_kJ_mol": {"ωB97M-V": 253.4, "PW6B95-D3(BJ)": 273.4, "PBE0-D3(BJ)": 260.4, "r²SCAN-D4": 296.9, "CCSD(T)": 311.1, "range": "57.7 kJ/mol, 21% of their mean size", "signs": "agree"}, "of_which_zero_point_kJ_mol": 12.0, "reaction_entropy_at_298_K_J_mol_K": -128.3, "ωB97M-V_reaction_free_energy_at_1_bar_kJ_mol": {"100 °C": 301.7, "200 °C": 315.0, "300 °C": 328.2, "400 °C": 341.2}, "paths": [{"whole_spin": "singlet", "tries": 216, "path": "The lowest that one search found, which DFT didn't confirm whole, so it has no rate. A lower one may exist.", "another_search": "Those tries were in two searches, of which the other gave a path that DFT didn't confirm whole.", "stages": [{"no_saddle_in_DFT": "The potential has one between the reactants' complex and an intermediate that of the reacting bonds has only the old H–N and the new N–O. DFT converged one from it, but its descents didn't reach those minima.", "electronic_energy_of_the_potentials_saddle_over_the_free_reactants_kJ_mol": {"ωB97M-V": 367.1, "PW6B95-D3(BJ)": 384.8, "PBE0-D3(BJ)": 376.1, "r²SCAN-D4": 404.8, "range": "37.7 kJ/mol, 10% of their mean size", "signs": "agree"}}, {"saddle_between": "an intermediate that of the reacting bonds has only the old H–N and the new N–O and the product, by descents in DFT", "imaginary_mode_cm-1": "965i", "enthalpy_over_the_free_reactants_at_298_K_kJ_mol": {"ωB97M-V": 363.1, "PW6B95-D3(BJ)": 380.5, "PBE0-D3(BJ)": 375.3, "r²SCAN-D4": 398.8, "CCSD(T)": 403.9, "range": "40.8 kJ/mol, 11% of their mean size", "signs": "agree"}, "of_which_zero_point_kJ_mol": 4.8, "entropy_at_298_K_J_mol_K": -147.3, "parting": ["H–N 1.29 Å, order 0.50"], "forming": ["H–O 1.20 Å, order 0.50", "N–O 1.39 Å, order 1.02"], "charge_on_the_first_reactants_atoms_e": -0.44, "structure_Å": "W 0.00 0.00 0.00; Cl -0.71 1.92 0.91; Cl -1.96 -1.18 -0.03; O 1.67 0.44 -0.43; O 0.74 -1.81 -0.40; N 2.12 -1.86 -0.62; H 2.26 -0.58 -0.64; H 2.56 -2.34 0.16; H 2.28 -2.39 -1.47"}], "lowest_complexes_found": [{"what": "the reactants' complex", "enthalpy_over_the_free_reactants_at_298_K_kJ_mol": {"ωB97M-V": -81.8, "PW6B95-D3(BJ)": -77.1, "PBE0-D3(BJ)": -81.7, "r²SCAN-D4": -80.7, "range": "4.7 kJ/mol, 6% of their mean size", "signs": "agree"}, "entropy_at_298_K_J_mol_K": -144.2, "parting": ["H–N 1.02 Å, order 0.96"], "forming": ["H–O 2.80 Å, order 0.00", "N–O 2.70 Å, order 0.00"], "other_bonds_between_the_two": ["W–N 2.27 Å, order 0.45"], "charge_on_the_first_reactants_atoms_e": -0.32}, {"what": "an intermediate that of the reacting bonds has only the old H–N and the new N–O", "enthalpy_over_the_free_reactants_at_298_K_kJ_mol": {"ωB97M-V": 353.0, "PW6B95-D3(BJ)": 370.4, "PBE0-D3(BJ)": 368.6, "r²SCAN-D4": 401.3, "range": "48.3 kJ/mol, 13% of their mean size", "signs": "agree"}, "entropy_at_298_K_J_mol_K": -134.8, "parting": ["H–N 1.03 Å, order 0.93"], "forming": ["H–O 2.09 Å, order 0.04", "N–O 1.38 Å, order 1.08"], "charge_on_the_first_reactants_atoms_e": -0.6}]}, {"whole_spin": "triplet", "tries": 240, "path": "None was found, which doesn't show that the reaction is slow."}], "doubts": ["An open 5d shell has strong spin–orbit coupling, which is left out, and can move these energies by tens of kJ/mol.", "Some of these results are doubtful; see the notes after them."], "notes_on_the_results": {"doubts": ["On the potential the singlet saddle's descent towards the products stops in a strained form, about 52 kJ/mol over them. The way between the two wasn't sought, so the barrier may be higher."]}, "run_times": ["search over shapes, conformers and spins, with the learned potential OrbMol-v2, 3 runs (4 to 9 atoms): 12 to 56 s each on 4 vCPUs (AMD EPYC, Intel Xeon).", "ωB97X-D3(BJ) relaxations and vibrations, and single points in four functionals, in PySCF, 2 runs (5 to 9 atoms): 180 to 4,726 s each on 8 vCPUs (AMD EPYC, Intel Xeon).", "ωB97X-D3(BJ) relaxations and vibrations, and single points in four functionals, in PySCF (4 atoms): 16 s on 4 vCPUs (AMD EPYC).", "search for a reaction's path, with the learned potential OrbMol-v2, 4 runs (9 atoms): 209 to 388 s each on 16 vCPUs (AMD EPYC).", "ωB97X-D3(BJ) saddle search and vibrations, and single points in four functionals, in PySCF, 3 runs (9 atoms): 1,233 to 6,414 s each on 8 vCPUs (AMD EPYC, Intel Xeon).", "ωB97X-D3(BJ) relaxation of a complex, its vibrations, and single points in four functionals, in PySCF, 3 runs (9 atoms): 305 to 1,001 s each on 8 vCPUs (AMD EPYC).", "CCSD(T) in a triple-zeta basis, and MP2 in that and a quadruple-zeta one, in PySCF, 2 runs (9 atoms): 1,037 to 5,920 s each on 16 vCPUs (AMD EPYC, Intel Xeon).", "CCSD(T) in a triple-zeta basis, and MP2 in that and a quadruple-zeta one, in PySCF (5 atoms): 248 s on 8 vCPUs (AMD EPYC).", "CCSD(T) in a triple-zeta basis, and MP2 in that and a quadruple-zeta one, in PySCF (4 atoms): 8 s on 4 vCPUs (AMD EPYC)."]}